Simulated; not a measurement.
{"formula": "Zr5SiSb2", "space_group": "I4/mcm", "property": "plasma frequency and Fermi velocity", "method": {"name": "r²SCAN", "program": "The DFT code and BoltzTraP2 26.3.1", "known_error": "In our tests on 28 metals, its plasma frequencies missed the measured ones by 13% in the median and were mostly too high, most of all in the magnets Fe and FeSn, at 1.7 and 2.6 times the measured."}, "notes": ["BoltzTraP2 interpolated the bands from 210 irreducible k-points. The sums over the Fermi surface are at 300 K, without spin–orbit coupling. The plasma frequency is Drude's, unscreened. All electrons are taken to have one mean free path λ, which isn't calculated. Correlations that make electrons heavier are left out."], "structure": {"cell": {"a": 11.082, "c": 5.47}, "sites": [["Zr", "4b", 0, 0.5, 0.25], ["Zr", "16k", 0.0745, 0.2078, 0], ["Si", "4a", 0, 0, 0.25], ["Sb", "8h", 0.1639, 0.6639, 0]], "relaxed_in": "r²SCAN", "starting_structure": "a guess, made by putting other elements into another crystal's structure, and relaxing or resizing it with learned potentials"}, "values": {"plasma_frequency_eV": 2.86, "rms_fermi_velocity_1e5_m_per_s": 3.37, "resistivity_times_mean_free_path_1e-16_ohm_m2": 22.3, "lowest_plasma_frequency_eV": 2.26, "highest_plasma_frequency_eV": 3.78, "resistivity_times_mean_free_path_along_best_axis_1e-16_ohm_m2": 14.2, "resistivity_times_mean_free_path_along_worst_axis_1e-16_ohm_m2": 31.1}, "ground_state": {"method": "r²SCAN", "program": "dft", "energy_above_hull_meV_per_atom": 0, "magnetic_order": "none"}, "notes_on_the_results": {"notes": ["The plasma frequency is 2.26 eV in the ab plane and 3.78 along c, with a root mean square of 2.86. On their own k-mesh, these sums have 0.58 states per eV and atom at the Fermi level.", "The resistivity times λ is 31.1 × 10⁻¹⁶ Ω m² in the ab plane and 14.2 along c, with a harmonic mean of 22.3."]}, "run_times": {"this_property": ["r²SCAN single point with band energies, 5 runs (16 atoms, 160 k-points): from 11 s (bands at 42 k-points) to 33 s (bands at 320 k-points) on 16 vCPUs (AMD EPYC), summing to 1.9 min.", "BoltzTraP2, band interpolation and Boltzmann transport, 3 runs (16 atoms, 7 bands): from 2 s (42 irreducible k-points) to 3 s (210 irreducible k-points) on 4 vCPUs (Intel Xeon), summing to 8 s.", "Together these used 31 vCPU-minutes."]}}